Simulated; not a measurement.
{"formula": "K5AtCl4", "space_group": "R-3m", "property": "Bader charges", "method": {"name": "r²SCAN+rVV10, with Bader's analysis of the density", "program": "our DFT code", "known_error": "In our tests on over 100 crystals, our DFT code's and VASP's mean charges of an element differed by 0.01 e in the median, and by about 0.3 e at most, in perchlorates, where our DFT code's match a calculation with all the electrons."}, "notes": ["A Bader charge is not an oxidation state: in a salt it's usually smaller, and in an alloy it also counts how the atoms share the space.", "Our own script averages the atoms' charges, and gives any maximum of the density on a bond between two like atoms of a non-metal or metalloid to those atoms.", "The values leave out spin–orbit coupling.", "The remaining notes are on the crystal's structure and ground state.", "Nearly all the compounds of At from which the hull is built are copies of like elements' compounds, so a missing competing phase is likelier than usual.", "Spin–orbit coupling, left out unless a result names it, is strong in At. In our r²SCAN tests it raised four astatides' formation energies by 0.2 eV per At atom, lowered KAtF₄'s by as much, and narrowed the astatides' gaps by up to 0.9 eV.", "The gap in r²SCAN+rVV10 is typically 20 to 30% too narrow, by our tests.", "With spin–orbit coupling a gap in r²SCAN+rVV10 is usually too narrow, so it needn't be nearer the real one than the gap without."], "structure": {"cell": {"a": 4.539, "c": 55.701}, "sites": [["K", "3a", 0, 0, 0], ["K", "6c", 0, 0, 0.2084], ["K", "6c", 0, 0, 0.3957], ["At", "3b", 0, 0, 0.5], ["Cl", "6c", 0, 0, 0.0936], ["Cl", "6c", 0, 0, 0.3022]], "relaxed_in": "r²SCAN+rVV10", "starting_structure": "a guess, made by putting other elements into another crystal's structure, with its cell estimated from like compounds, by learned potentials and a fit to DFT's volumes"}, "values": {"mean_charges_e": {"K": 0.84, "At": -0.79, "Cl": -0.85}, "mean_basin_volumes_Å3": {"K": 21.8, "At": 60.3, "Cl": 40.3}}, "ground_state": {"method": "r²SCAN+rVV10", "program": "our DFT code", "energy_above_hull_meV_per_atom": 16, "magnetic_order": "none"}, "run_times": {"this_property": ["Our DFT code, r²SCAN+rVV10 single point with Bader charges (10 atoms, 128 k-points): 38 s on 4 vCPUs (Intel Xeon)."]}}